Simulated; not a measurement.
{"series": "Pairs of N on a site of O with a defect on a site of Y in bixbyite Y2O3, at the charge -1", "what_changes": "the partner", "about": "These values are gathered from the members' own records, and the series may have further members that aren't given here. A pair of members is compared in the methods that have both. The methods disagree on it if two put it in opposite orders, each by more than any stated margin, and it's otherwise too close to tell if one is within that margin. Signs are counted likewise. A percentage is null where the mean size is within the margin. Agreement between methods doesn't show that they're right.", "quantities": [{"quantity": "the relaxation volume with the Fermi level tied to the valence band's edge, in Å³", "methods_and_checks": ["Plane-wave PAW DFT, from supercells' stresses, with each method on its own lattice. Against measurements, and as a share of their mean size, HSE06 missed the volumes of 12 dopants in Si, Ge, GaAs and diamond by 20% on average, the pressure shifts of 16 levels in Si, Ge, GaAs and InP by 19%, and the traceless dipoles of 6 defects in Si and diamond by 26%, with every clear sign right. Most of those levels' shifts are largely the band's own. No other host was checked, and so no oxide or nitride."], "members": [{"member": "Al on a site of Y", "HSE06": -9.6, "DD-r²SCAN": -9.9, "r²SCAN": -9.9}, {"member": "Ca on a site of Y", "HSE06": 6.5, "DD-r²SCAN": 6.3, "r²SCAN": 6.0}, {"member": "Hf on a site of Y", "HSE06": -2.0, "DD-r²SCAN": -2.2, "r²SCAN": -2.4}], "agreement": {"margin": 0.7, "all methods": {"on_each_member's_sign": {"agree": 3, "disagree": 0}, "on_each_pair's_order": {"agree": 3, "disagree": 0}}, "DD-r²SCAN against HSE06": {"on_each_member's_sign": {"agree": 3, "disagree": 0}, "on_each_pair's_order": {"agree": 3, "disagree": 0}, "mean_difference": -0.233, "mean_absolute_difference_as_percent_of_the_mean_size": 3.9, "mean_absolute_difference_in_changes_between_members_as_percent_of_their_mean_size": 0.6}, "r²SCAN against HSE06": {"on_each_member's_sign": {"agree": 3, "disagree": 0}, "on_each_pair's_order": {"agree": 3, "disagree": 0}, "mean_difference": -0.4, "mean_absolute_difference_as_percent_of_the_mean_size": 6.6, "mean_absolute_difference_in_changes_between_members_as_percent_of_their_mean_size": 1.2}}}]}